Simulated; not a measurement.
{"material": "P6₃mc CdSe(10-10) on I-42m Ag₂BaGeS₄(001)", "family": "junctions of semiconductors and insulators", "design": {"substrate": "Ag2BaGeS4", "film": "CdSe", "fit": 1}, "method": "One abrupt interface between two stoichiometric slabs in vacuum, at 0 K, with the film strained to the substrate. Indices are on the axes of each space group's standard setting. Each crystal was relaxed beforehand in r²SCAN+rVV10 in VASP. The learned potential PET-MAD ranked its faces and endings, and with D3 chose the arrangement, and but for magnetic metals and some other magnets set the film's thinning and inner displacements and each slab's far face, which DFT holds as they are. r²SCAN+rVV10 in our DFT code (PAW, 480 eV, dipole correction) relaxed up to 6 Å on each side of the interface, and the same atoms of each slab alone, for up to three pairs of endings. The values are those of the pair with the highest work of separation less the cost of its two cuts, which is the potential's less what the bare slabs gain in DFT. Band edges are those of the unstrained bulk crystals in HSE06, plus any spin–orbit shift from r²SCAN in VASP, lined up by the atoms' potentials in each slab's middle, and followed to the interface along any field there.", "check_against_measurements": {"summary": "The valence offsets were compared with published measurements on 103 pairs, whatever face was measured, and the conduction offsets on 40, many of them derived from measured gaps. They were 0.91 and 0.93 eV off (root mean square). Half of the valence offsets were within 0.38 eV, but 19 missed by over 1 eV, and the worst by 3.9 eV. Sorted afterwards, those with a face that is said to be made neutral by a partly filled plane, or with a warning of a field, did no better than predicting no change, and those with a gap of over 6 eV were about 1.2 eV off. The work and the dipole are unchecked. About a fifth of the library was added after this comparison: most of its magnets, ordered alloys and semimetals, every crystal of over 24 atoms, and those with Pr, Nd or a noble gas.", "properties": {"valence offset": {"bar": "missed, with a mean error in a change of 0.92 eV, against a bar of 0.35 and 1.76 for predicting no change", "least_change_taken_as_resolved": "0.95 eV"}, "conduction offset": {"bar": "missed, with a mean error in a change of 0.70 eV, against a bar of 0.35 and 1.42 for predicting no change", "least_change_taken_as_resolved": "0.95 eV"}}}, "known_limit": "Our DFT code often warns that a k-mesh, which is shifted off Γ, lacks the crystal's symmetry. For 107 bulk crystals with that warning, the HSE06 gaps were within 0.1 eV of VASP's. Its effect on the slabs is untested.", "warnings": ["Nothing tests how far the two crystals would react in time, or whether this interface could be grown. Other faces, endings or oxygen contents can give very different values."], "caution": "Some of these results are doubtful; see the notes after them.", "substrate": {"formula": "Ag2BaGeS4", "space_group": "I-42m", "lattice_lengths_A": [6.813, 6.813, 8.001], "face": "(001)", "cells_in_the_ending": 1, "outer_planes_before_relaxing": "Ag, S₂ at 0.7 Å, BaGe at 2.0 Å (the cut goes through a plane of Ag₂, and leaves it partly filled, with Ag)", "on_the_relaxed_bare_face": "each element's outermost atom lies at a depth of 0.0 Å for S, 0.1 Å for Ag, 1.2 Å for Ge and 1.4 Å for Ba", "hse06_gap_eV": 1.63, "r2scan_rvv10_gap_without_spin_orbit_coupling_eV": 0.98, "spin_orbit_coupling_included": true, "bare_ionisation_energy_eV": 5.38, "bare_electron_affinity_eV": 3.75}, "film": {"formula": "CdSe", "space_group": "P6_3mc", "lattice_lengths_A": [4.328, 4.328, 7.049], "face": "(10-10)", "cells_in_the_ending": 1, "outer_planes_before_relaxing": "CdSe, CdSe at 1.2 Å", "on_the_relaxed_bare_face": "each element's outermost atom lies at a depth of 0.0 Å for Se and 0.8 Å for Cd", "note": "The lattice lengths are the unstrained crystal's, and the bare levels the strained film's.", "hse06_gap_eV": 1.46, "r2scan_rvv10_gap_without_spin_orbit_coupling_eV": 1.08, "spin_orbit_coupling_included": true, "bare_ionisation_energy_eV": 6.2, "bare_electron_affinity_eV": 4.74}, "fit": "3 cells of CdSe(10-10) on 2 of Ag₂BaGeS₄(001), with [0001] along [010], in 92.8 Å² and 168 atoms; the film is strained by +4.9% and −3.4% in the plane and −1.2% along its normal", "values": {"valence_offset_eV": -0.33, "conduction_offset_eV": -0.5, "work_of_separation_J_per_m2": 0.5, "shortest_distance_across_A": 2.66, "interface_dipole_eV": 0.5, "alignment": "staggered (type II), with the lower conduction edge in CdSe and the higher valence edge in Ag₂BaGeS₄"}, "standard_errors": {}, "definitions": {"valence_offset_eV": "The film's valence edge less the substrate's.", "conduction_offset_eV": "The film's conduction edge less the substrate's.", "work_of_separation_J_per_m2": "The energy to part the interface into two relaxed slabs, with the film still strained.", "shortest_distance_across_A": "The shortest distance between an atom of the substrate and one of the film.", "interface_dipole_eV": "How far joining raises the film's levels against the substrate's, from where a common vacuum level puts them."}, "search": ["the learned potential PET-MAD, with D3's dispersion, relaxed 32 placings, and has a work of separation of 0.48 J/m² for this one", "Ag₂BaGeS₄ ends, before relaxing and in one cell of its face, in Ag, S₂ at 0.7 Å, BaGe at 2.0 Å (the cut goes through a plane of Ag₂, and leaves it partly filled, with Ag)", "CdSe ends, before relaxing and in one cell of its face, in CdSe, CdSe at 1.2 Å"], "other_endings": [], "bonding": "shortest distance across 2.66 Å (Cd–S, the film's atom first); contacts within 1.17 times their covalent radii and 0.7 Å of both atoms' shortest: Cd–S 2.2 per nm² at 2.66–2.73 Å, Cd–Ag 1.1 per nm² at 2.95 Å, Se–Ba 3.2 per nm² at 3.39–3.88 Å", "structure": {"cell_A": [[6.813, 0.0, 0.0], [0.0, 13.625, 0.0], [0.0, 0.0, 57.6]], "symbols": "Ag S S Ba Ge S S Ag Ag S S Ba Ge S S Ag Ag S S Ba Ge S S Ag Ag S S Ba Ge S S Ag Ag S S Ba Ge S S Ag Ag S S Ba Ge S S Ag Ag S S Ba Ge S S Ag Ag S S Ba Ge S S Ag Ag S S Ba Ge S S Ag Ag S S Ba Ge S S Ag Ag S S Ba Ge S S Ag Ag S S Ba Ge S S Ag Cd Se Cd Se Cd Se Cd Se Cd Se Cd Se Cd Se Cd Se Cd Se Cd Se Cd Se Cd Se Cd Se Cd Se Cd Se Cd Se Cd Se Cd Se Cd Se Cd Se Cd Se Cd Se Cd Se Cd Se Cd Se Cd Se Cd Se Cd Se Cd Se Cd Se Cd Se Cd Se Cd Se Cd Se Cd Se Cd Se", "substrate_atoms": 96, "positions_from_the_learned_potential_A": [[6.8, 3.42, 6.61], [5.54, 5.43, 6.52], [1.26, 1.41, 6.53], [3.41, 3.41, 7.96], [6.81, 0.01, 7.69], [5.5, 1.25, 9.03], [1.31, 5.57, 9.01], [3.4, 0.0, 9.83], [6.81, 3.41, 9.72], [2.09, 2.12, 10.6], [4.72, 4.7, 10.6], [0.0, 0.0, 11.83], [3.41, 3.41, 11.83], [2.11, 4.7, 13.08], [4.7, 2.11, 13.08], [0.0, 3.41, 13.83], [3.41, 0.0, 13.83], [5.52, 5.52, 14.58], [1.29, 1.29, 14.58], [3.41, 3.41, 15.83], [0.0, 0.0, 15.83], [5.52, 1.29, 17.08], [1.29, 5.52, 17.08], [3.41, 0.0, 17.83], [0.0, 3.41, 17.83], [2.11, 2.11, 18.58], [4.7, 4.7, 18.58], [0.0, 0.0, 19.83], [3.41, 3.41, 19.83], [2.11, 4.7, 21.08], [4.7, 2.11, 21.08], [0.0, 3.41, 21.83], [3.41, 0.0, 21.83], [5.52, 5.52, 22.58], [1.29, 1.29, 22.58], [3.41, 3.41, 23.83], [0.0, 0.0, 23.83], [5.51, 1.29, 25.05], [1.31, 5.55, 25.1], [3.42, 13.56, 25.86], [0.08, 3.38, 25.73], [2.15, 2.1, 26.54], [4.83, 4.67, 26.55], [6.8, 0.03, 27.75], [3.54, 3.34, 27.78], [2.2, 4.71, 28.89], [4.7, 1.98, 29.05], [3.39, 13.62, 28.94], [6.8, 10.23, 6.61], [5.54, 12.24, 6.52], [1.26, 8.23, 6.53], [3.41, 10.22, 7.96], [6.81, 6.82, 7.69], [5.5, 8.07, 9.03], [1.31, 12.38, 9.01], [3.4, 6.81, 9.83], [6.81, 10.23, 9.72], [2.09, 8.93, 10.6], [4.72, 11.51, 10.6], [0.0, 6.81, 11.83], [3.41, 10.22, 11.83], [2.11, 11.51, 13.08], [4.7, 8.93, 13.08], [0.0, 10.22, 13.83], [3.41, 6.81, 13.83], [5.52, 12.33, 14.58], [1.29, 8.11, 14.58], [3.41, 10.22, 15.83], [0.0, 6.81, 15.83], [5.52, 8.11, 17.08], [1.29, 12.33, 17.08], [3.41, 6.81, 17.83], [0.0, 10.22, 17.83], [2.11, 8.93, 18.58], [4.7, 11.51, 18.58], [0.0, 6.81, 19.83], [3.41, 10.22, 19.83], [2.11, 11.51, 21.08], [4.7, 8.93, 21.08], [0.0, 10.22, 21.83], [3.41, 6.81, 21.83], [5.52, 12.33, 22.58], [1.29, 8.11, 22.58], [3.41, 10.22, 23.83], [0.0, 6.81, 23.83], [5.49, 8.08, 25.1], [1.29, 12.31, 25.05], [3.4, 6.8, 25.96], [6.74, 10.24, 25.74], [1.99, 8.94, 26.58], [4.68, 11.45, 26.66], [6.74, 6.86, 28.0], [3.23, 10.24, 27.87], [2.02, 11.67, 29.04], [4.36, 8.91, 29.25], [3.34, 6.78, 29.11], [5.67, 9.09, 50.32], [3.26, 9.09, 51.08], [2.75, 6.82, 49.82], [0.04, 6.82, 49.74], [6.1, 11.36, 47.2], [3.46, 11.37, 47.23], [2.73, 9.1, 46.05], [0.08, 9.09, 46.08], [6.14, 9.09, 43.55], [3.49, 9.1, 43.52], [2.73, 6.82, 42.35], [0.08, 6.82, 42.38], [6.14, 11.36, 39.85], [3.49, 11.37, 39.82], [2.73, 9.1, 38.65], [0.08, 9.09, 38.68], [6.14, 9.09, 36.15], [3.49, 9.1, 36.11], [2.73, 6.83, 34.96], [0.09, 6.82, 35.04], [6.32, 11.26, 32.3], [3.64, 11.38, 32.54], [2.77, 9.13, 31.48], [0.22, 8.98, 31.11], [5.67, 0.01, 50.32], [3.26, 0.01, 51.08], [2.75, 11.36, 49.82], [0.04, 11.36, 49.74], [6.1, 2.28, 47.2], [3.46, 2.28, 47.23], [2.73, 0.01, 46.05], [0.08, 0.01, 46.08], [6.14, 0.01, 43.55], [3.49, 0.01, 43.52], [2.73, 11.37, 42.35], [0.08, 11.36, 42.38], [6.14, 2.28, 39.85], [3.49, 2.28, 39.82], [2.73, 0.01, 38.65], [0.08, 0.01, 38.68], [6.14, 0.01, 36.15], [3.49, 0.01, 36.11], [2.71, 11.36, 35.01], [0.08, 11.36, 34.93], [6.04, 2.34, 32.36], [3.37, 2.29, 32.48], [2.45, 13.57, 31.76], [6.76, 0.03, 31.14], [5.67, 4.55, 50.32], [3.26, 4.55, 51.08], [2.75, 2.28, 49.82], [0.04, 2.28, 49.74], [6.1, 6.82, 47.2], [3.46, 6.82, 47.23], [2.73, 4.55, 46.05], [0.08, 4.55, 46.08], [6.14, 4.55, 43.55], [3.49, 4.55, 43.52], [2.73, 2.28, 42.35], [0.08, 2.28, 42.38], [6.14, 6.82, 39.85], [3.49, 6.82, 39.82], [2.73, 4.55, 38.65], [0.08, 4.55, 38.68], [6.14, 4.55, 36.15], [3.49, 4.55, 36.11], [2.65, 2.29, 35.02], [0.01, 2.28, 34.93], [6.19, 6.89, 32.52], [3.49, 6.75, 32.45], [2.28, 4.51, 31.56], [6.52, 4.67, 31.17]], "relaxed_positions_A": [[6.8, 3.42, 6.61], [5.54, 5.43, 6.52], [1.26, 1.41, 6.53], [3.41, 3.41, 7.96], [6.81, 0.01, 7.69], [5.5, 1.25, 9.03], [1.31, 5.57, 9.01], [3.4, 0.0, 9.83], [6.81, 3.41, 9.72], [2.09, 2.12, 10.6], [4.72, 4.7, 10.6], [0.0, 0.0, 11.83], [3.41, 3.41, 11.83], [2.11, 4.7, 13.08], [4.7, 2.11, 13.08], [0.0, 3.41, 13.83], [3.41, 0.0, 13.83], [5.52, 5.52, 14.58], [1.29, 1.29, 14.58], [3.41, 3.41, 15.83], [0.0, 0.0, 15.83], [5.52, 1.29, 17.08], [1.29, 5.52, 17.08], [3.41, 0.0, 17.83], [0.0, 3.41, 17.83], [2.11, 2.11, 18.58], [4.7, 4.7, 18.58], [0.0, 0.0, 19.83], [3.41, 3.41, 19.83], [2.11, 4.7, 21.08], [4.7, 2.11, 21.08], [0.0, 3.41, 21.83], [3.41, 0.0, 21.83], [5.52, 5.52, 22.58], [1.29, 1.29, 22.58], [3.41, 3.41, 23.83], [0.0, 0.0, 23.83], [5.51, 1.29, 25.06], [1.3, 5.55, 25.11], [3.43, 13.57, 25.87], [0.08, 3.38, 25.73], [2.16, 2.1, 26.54], [4.82, 4.67, 26.55], [6.8, 0.04, 27.75], [3.55, 3.34, 27.78], [2.2, 4.7, 28.91], [4.7, 1.98, 29.06], [3.4, 13.61, 28.94], [6.8, 10.23, 6.61], [5.54, 12.24, 6.52], [1.26, 8.23, 6.53], [3.41, 10.22, 7.96], [6.81, 6.82, 7.69], [5.5, 8.07, 9.03], [1.31, 12.38, 9.01], [3.4, 6.81, 9.83], [6.81, 10.23, 9.72], [2.09, 8.93, 10.6], [4.72, 11.51, 10.6], [0.0, 6.81, 11.83], [3.41, 10.22, 11.83], [2.11, 11.51, 13.08], [4.7, 8.93, 13.08], [0.0, 10.22, 13.83], [3.41, 6.81, 13.83], [5.52, 12.33, 14.58], [1.29, 8.11, 14.58], [3.41, 10.22, 15.83], [0.0, 6.81, 15.83], [5.52, 8.11, 17.08], [1.29, 12.33, 17.08], [3.41, 6.81, 17.83], [0.0, 10.22, 17.83], [2.11, 8.93, 18.58], [4.7, 11.51, 18.58], [0.0, 6.81, 19.83], [3.41, 10.22, 19.83], [2.11, 11.51, 21.08], [4.7, 8.93, 21.08], [0.0, 10.22, 21.83], [3.41, 6.81, 21.83], [5.52, 12.33, 22.58], [1.29, 8.11, 22.58], [3.41, 10.22, 23.83], [0.0, 6.81, 23.83], [5.5, 8.08, 25.1], [1.28, 12.32, 25.07], [3.4, 6.8, 25.94], [6.75, 10.24, 25.72], [2.01, 8.93, 26.57], [4.67, 11.45, 26.66], [6.75, 6.87, 27.99], [3.23, 10.25, 27.87], [2.01, 11.66, 29.05], [4.36, 8.92, 29.26], [3.34, 6.78, 29.07], [5.67, 9.09, 50.32], [3.26, 9.09, 51.09], [2.74, 6.82, 49.82], [0.04, 6.82, 49.75], [6.1, 11.36, 47.2], [3.46, 11.36, 47.23], [2.73, 9.09, 46.06], [0.08, 9.09, 46.09], [6.13, 9.09, 43.56], [3.49, 9.09, 43.52], [2.73, 6.82, 42.35], [0.08, 6.82, 42.39], [6.13, 11.36, 39.85], [3.49, 11.36, 39.82], [2.73, 9.09, 38.65], [0.08, 9.09, 38.68], [6.13, 9.09, 36.15], [3.49, 9.09, 36.12], [2.73, 6.83, 34.97], [0.09, 6.82, 35.06], [6.32, 11.26, 32.3], [3.64, 11.38, 32.54], [2.77, 9.14, 31.47], [0.22, 8.97, 31.12], [5.67, 0.01, 50.32], [3.26, 0.01, 51.09], [2.74, 11.36, 49.82], [0.04, 11.36, 49.75], [6.1, 2.28, 47.2], [3.46, 2.28, 47.23], [2.73, 0.01, 46.06], [0.08, 0.01, 46.09], [6.13, 0.01, 43.56], [3.49, 0.01, 43.52], [2.73, 11.36, 42.35], [0.08, 11.36, 42.39], [6.13, 2.28, 39.85], [3.49, 2.28, 39.82], [2.73, 0.01, 38.65], [0.08, 0.01, 38.68], [6.13, 0.01, 36.15], [3.49, 0.01, 36.12], [2.7, 11.36, 35.02], [0.07, 11.36, 34.93], [6.04, 2.34, 32.35], [3.37, 2.29, 32.5], [2.46, 13.57, 31.73], [6.75, 0.03, 31.14], [5.67, 4.55, 50.32], [3.26, 4.55, 51.09], [2.74, 2.28, 49.82], [0.04, 2.28, 49.75], [6.1, 6.82, 47.2], [3.46, 6.82, 47.23], [2.73, 4.55, 46.06], [0.08, 4.55, 46.09], [6.13, 4.55, 43.56], [3.49, 4.55, 43.52], [2.73, 2.28, 42.35], [0.08, 2.28, 42.39], [6.13, 6.82, 39.85], [3.49, 6.82, 39.82], [2.73, 4.55, 38.65], [0.08, 4.55, 38.68], [6.13, 4.55, 36.15], [3.49, 4.55, 36.12], [2.65, 2.29, 35.03], [0.01, 2.28, 34.93], [6.18, 6.89, 32.53], [3.48, 6.75, 32.45], [2.28, 4.51, 31.57], [6.51, 4.67, 31.18]], "largest_force_eV_per_A": 0.016}, "notes_on_the_results": {"warnings": ["Ag₂BaGeS₄'s bare levels, and so the dipole, are those of its partly filled plane, and may be far from a real surface's. So may the line-up, where the crystals hardly bond."]}, "run_times": ["structure search with the learned potential PET-MAD and D3 (168 atoms): 234 s on 16 vCPUs (AMD EPYC).", "r²SCAN+rVV10 potentials and edges of a bulk crystal in our DFT code, 2 runs (4 to 8 atoms): 5 to 6 s each on 16 vCPUs (AMD EPYC).", "HSE06 band edges of a bulk crystal in our DFT code, 2 runs (4 to 8 atoms): 12 to 26 s each on 16 vCPUs (AMD EPYC, Intel Xeon).", "r²SCAN+rVV10 relaxation of a slab in our DFT code, 3 runs (72 to 168 atoms): 81 to 764 s each on 16 vCPUs (AMD EPYC, Intel Xeon).", "r²SCAN+rVV10 single point of a slab in our DFT code, 3 runs (72 to 168 atoms): 79 to 343 s each on 16 vCPUs (AMD EPYC)."]}